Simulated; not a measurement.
{"subject": "Diffusion of Cu along the Σ3 (112)[1-10] symmetric tilt boundary of Ir (fcc)", "series": ["Solutes and the host's own atoms diffusing along the Σ3 (112)[1-10] symmetric tilt boundary of Ir (fcc), in which the moving element changes", "Diffusion of Cu along grain boundaries of Ir (fcc), in which the boundary changes", "Diffusion of Cu along the Σ3 (112)[1-10] symmetric tilt boundary of metals, in which the host changes"], "method": "Plane-wave PAW r²SCAN, at a cutoff of 570 eV, with no spin–orbit coupling, zero-point energy, tunnelling or entropy. The periodic cell has 128 sites and one defect, 8.6 Å from its images. Its size is fixed, as are the atoms at its second boundary, 12.8 Å away. The perfect crystal's cell has 108 sites, and meshes that are about as dense. A learned potential proposed the defect's forms and the hops between them, some of several atoms at once, within about 4.5 Å of the boundary. An optimiser of ours then relaxed on r²SCAN's forces the forms that might be lowest, and the forms and saddles of the lowest routes, aiming at 0.03 eV/Å, on 5 k-points and with a Gaussian smearing of 0.25 eV. Those runs had no spin. It passed by those of the host's hops that the potential, corrected by the case's DFT results, put about 0.3 eV or more under their route's top. Hops in which atoms pass from site to site in a ring round the cell were left out. Each relaxed hop was traced from end to end, in steps that move no atom by more than about 1 Å, so a short one may have no points but its ends and its top. No frequencies were calculated. Each energy is a single point on 31 k-points, with a search for lower electronic states, extrapolated from a smearing of 0.15 eV. There the program solves a few k-points and interpolates to the rest, and the search's trials take a coarser mesh. The other methods are such single points on r²SCAN's deciding structures, on 31 k-points, scaled to their own volume of Ir: PBEsol (360 eV, lengths × 0.9959) and RPBE (360 eV, lengths × 1.011). Lengths, charges and moments are r²SCAN's. A route is a chain of hops that carries Cu on without end, at least partly along the named direction, and its migration barrier is its highest point over that defect's lowest form. A guest and its vacancy or extra atom travel together, within about half the cell's width, so routes on which they part are left out. Each activation energy counts from the lowest state in its own cell, so where the boundary binds the mover it can have a higher one than the crystal and still carry more. An activation energy adds the cost of forming that defect from the lowest state of Cu in the same cell, with the host's atoms taken from or given to the perfect crystal.", "known_errors": "In random cases without a gap, a second search, twice as hard and on another potential, changed the easiest direction's value by 0.03 eV on average (2% of the mean value), and by over 0.1 eV in 4 of 32, and the other direction's by 0.02 eV on average (1% of the mean value), and by over 0.1 eV in 3 of 32. In tests, mostly of metals' grain boundaries, a new search in a cell of about twice the area changed the easiest direction's value by 0.15 eV on average (8% of the mean value), and by over 0.1 eV in 7 of 12, and the other direction's by 0.13 eV on average (6% of the mean value), and by over 0.1 eV in 3 of 11. One ordered boundary or interface at 0 K isn't a real one, which is more disordered and has many routes.", "lab_check": "This sort missed its lab check, of activation energies in metals. Differences between guests in one metal were off by 0.41 eV, or 148% of their measured size. Differences between metals' self-diffusion were off by 0.50 eV, or 54% of their measured size. Most guests' measurements are of the triple product, which includes segregation, and were compared with the route's top over the guest in the perfect crystal. The median of three of our higher-energy boundaries stood for a polycrystal. Each was taken in its easiest direction, though a real polycrystal needs the harder ones too.", "clean_boundary": {"method": "r²SCAN", "crystal": "fcc", "sigma": 3, "disorientation_deg": 60.0, "energy_J_m2": 0.97, "excess_volume_A": 0.23, "work_of_separation_J_m2": 4.98, "roomiest_hole_radius_A": 2.07, "roomiest_hole_radius_in_the_bulk_A": 1.92, "repeat_in_coincidence_cells": 1, "found_by": "A search of 2,336 trials on interatomic potentials, ranked by the learned PET-MAD, varied the grains' slide, the boundary's number of atoms and its repeat, at the crystal's composition. r²SCAN relaxed the lowest candidates, and this is the lowest of those that ended soundly, or the simplest that ties with it."}, "doubts": ["Some of these results are doubtful; see the notes after them."], "in_the_perfect_crystal": [{"defect": "Cu on a site", "searched": {"PET-MAD": {"starts": 5, "forms": 1}, "r²SCAN": {"forms": 1}}, "forms": [{"form": "A", "Cu": {"neighbours_A": {"Ir": [2.71, 2.71, 2.71, 2.71, 2.71, 2.71, 2.72, 2.72, 2.72, 2.72, 2.72, 2.72]}, "next_atom_beyond_those_A": 3.83, "Voronoi_volume_A3": 14.2, "from_the_nearest_Ir_site_A": 0.0, "Bader_charge_e": 0.39}, "over_the_lowest_form_eV": {"r²SCAN": 0.0}}], "lowest_form_over_the_lowest_state_of_Cu_here_eV": {"r²SCAN": 0.0, "PBEsol": 0.0, "RPBE": 0.0}}, {"defect": "Cu in place of Ir, with one Ir vacancy", "searched": {"PET-MAD": {"starts": 20, "forms": 4, "paths": 6}, "r²SCAN": {"forms": 3, "paths": 2}}, "forms": [{"form": "A", "Cu": {"neighbours_A": {"Ir": [2.71, 2.71, 2.71, 2.71, 2.71, 2.72, 2.72, 2.72, 2.72, 2.72, 2.73, 2.73]}, "next_atom_beyond_those_A": 3.83, "Voronoi_volume_A3": 14.2, "from_the_nearest_Ir_site_A": 0.01, "Bader_charge_e": 0.39}, "emptiest_Ir_site_before_it_was_emptied": {"neighbours_A": {"Ir": [2.72, 2.72, 2.72, 2.72, 2.72, 2.72, 2.72, 2.72, 2.72, 2.72, 2.72, 2.72]}, "next_atom_beyond_those_A": 3.84, "Voronoi_volume_A3": 14.2}, "nearest_atom_to_that_site_now_A": 2.67, "Cu_to_that_A": 4.7, "over_the_lowest_form_eV": {"r²SCAN": 0.0}}, {"form": "B", "Cu": {"neighbours_A": {"Ir": [2.67, 2.67, 2.67, 2.67, 2.69, 2.69, 2.75, 2.75, 2.75, 2.75, 2.8]}, "next_atom_beyond_those_A": 3.74, "Voronoi_volume_A3": 15.4, "from_the_nearest_Ir_site_A": 0.09, "Bader_charge_e": 0.38}, "emptiest_Ir_site_before_it_was_emptied": {"neighbours_A": {"Ir": [2.72, 2.72, 2.72, 2.72, 2.72, 2.72, 2.72, 2.72, 2.72, 2.72, 2.72, 2.72]}, "next_atom_beyond_those_A": 3.84, "Voronoi_volume_A3": 14.2}, "nearest_atom_to_that_site_now_A": 2.63, "Cu_to_that_A": 2.63, "over_the_lowest_form_eV": {"r²SCAN": 0.06}}], "lowest_form_over_the_lowest_state_of_Cu_here_eV": {"r²SCAN": 1.66, "PBEsol": 1.9, "RPBE": 1.57}, "main_hops": [{"hop": 1, "between_forms": ["B", "B"], "atoms_that_move_A": [["Cu", 2.54]], "Cu_at_the_top": {"neighbours_A": {"Ir": [2.43, 2.43, 2.43, 2.43]}, "next_atom_beyond_those_A": 2.98, "Voronoi_volume_A3": 17.5, "Bader_charge_e": 0.39}, "top_over_its_two_ends_eV": {"r²SCAN": [0.8, 0.8]}, "top_over_the_lowest_form_eV": {"r²SCAN": 0.86}}, {"hop": 2, "between_forms": ["B", "B"], "atoms_that_move_A": [["Ir", 2.68]], "Ir_at_the_top": {"neighbours_A": {"Cu": [2.42], "Ir": [2.45, 2.5, 2.55, 2.78, 2.78, 3.09, 3.09]}, "next_atom_beyond_those_A": 3.49, "Voronoi_volume_A3": 17.7, "Bader_charge_e": 0.03}, "top_over_its_two_ends_eV": {"r²SCAN": [2.3, 2.3]}, "top_over_the_lowest_form_eV": {"r²SCAN": 2.36}}], "lowest_route_in_any_direction": {"hops_in_a_repeat": 4, "repeat_A": 2.72, "highest_hop": 2, "migration_barrier_eV": {"r²SCAN": 2.36, "PBEsol": 2.46, "RPBE": 2.24}}}, {"defect": "Cu as an interstitial, or on a site beside an interstitial Ir atom", "not_calculated": "The learned potential put this defect's forms, and any routes that it found, over 1 eV above another's."}], "at_the_boundary": [{"defect": "Cu on a site", "searched": {"PET-MAD": {"starts": 22, "forms": 6}, "r²SCAN": {"forms": 5}}, "forms": [{"form": "A", "Cu": {"height_A": 3.71, "neighbours_A": {"Ir": [2.68, 2.68, 2.68, 2.69, 2.69, 2.69, 2.69, 2.74, 2.74, 2.74, 2.74, 2.82]}, "next_atom_beyond_those_A": 3.74, "Voronoi_volume_A3": 14.1, "from_the_nearest_Ir_site_A": 0.01, "Bader_charge_e": 0.39}, "over_the_lowest_form_eV": {"r²SCAN": 0.0}}], "lowest_form_over_the_lowest_state_of_Cu_here_eV": {"r²SCAN": 0.0, "PBEsol": 0.0, "RPBE": 0.0}}, {"defect": "Cu in place of Ir, with one Ir vacancy", "searched": {"PET-MAD": {"starts": 148, "forms": 145, "paths": 715}, "r²SCAN": {"forms": 23, "paths": 9, "further_tops_looked_at": 15}}, "forms": [{"form": "A", "Cu": {"height_A": 1.39, "neighbours_A": {"Ir": [2.58, 2.59, 2.66, 2.66, 2.66, 2.68, 2.68, 2.69, 2.69, 2.74, 2.77]}, "next_atom_beyond_those_A": 3.71, "Voronoi_volume_A3": 14.1, "from_the_nearest_Ir_site_A": 0.03, "Bader_charge_e": 0.35}, "emptiest_Ir_site_before_it_was_emptied": {"height_A": 3.7, "neighbours_A": {"Ir": [2.69, 2.69, 2.69, 2.69, 2.7, 2.7, 2.7, 2.72, 2.72, 2.75, 2.75, 2.8]}, "next_atom_beyond_those_A": 3.77, "Voronoi_volume_A3": 14.2}, "nearest_atom_to_that_site_now_A": 2.59, "Cu_to_that_A": 4.68, "over_the_lowest_form_eV": {"r²SCAN": 0.0}}, {"form": "B", "Cu": {"height_A": 0.52, "neighbours_A": {"Ir": [2.6, 2.6, 2.68, 2.68, 2.69, 2.69, 2.72, 2.73, 2.74, 2.81]}, "next_atom_beyond_those_A": 3.44, "Voronoi_volume_A3": 15.3, "from_the_nearest_Ir_site_A": 0.02, "Bader_charge_e": 0.36}, "emptiest_Ir_site_before_it_was_emptied": {"height_A": 3.7, "neighbours_A": {"Ir": [2.69, 2.69, 2.69, 2.69, 2.7, 2.7, 2.7, 2.72, 2.72, 2.75, 2.75, 2.8]}, "next_atom_beyond_those_A": 3.77, "Voronoi_volume_A3": 14.2}, "nearest_atom_to_that_site_now_A": 2.61, "Cu_to_that_A": 4.37, "over_the_lowest_form_eV": {"r²SCAN": 0.05}}, {"form": "C", "Cu": {"height_A": 1.98, "neighbours_A": {"Ir": [2.68, 2.7, 2.7, 2.73, 2.73, 2.73, 2.74, 2.75, 2.78, 2.78, 2.82]}, "next_atom_beyond_those_A": 3.73, "Voronoi_volume_A3": 15.5, "from_the_nearest_Ir_site_A": 0.03, "Bader_charge_e": 0.37}, "emptiest_Ir_site_before_it_was_emptied": {"height_A": 3.7, "neighbours_A": {"Ir": [2.69, 2.69, 2.69, 2.69, 2.7, 2.7, 2.7, 2.72, 2.72, 2.75, 2.75, 2.8]}, "next_atom_beyond_those_A": 3.77, "Voronoi_volume_A3": 14.2}, "nearest_atom_to_that_site_now_A": 2.62, "Cu_to_that_A": 4.73, "over_the_lowest_form_eV": {"r²SCAN": 0.08}}, {"form": "D", "Cu": {"height_A": 1.95, "neighbours_A": {"Ir": [2.65, 2.67, 2.69, 2.7, 2.74, 2.75, 2.76, 2.76, 2.8, 2.82]}, "next_atom_beyond_those_A": 3.71, "Voronoi_volume_A3": 16.4, "from_the_nearest_Ir_site_A": 0.08, "Bader_charge_e": 0.36}, "emptiest_Ir_site_before_it_was_emptied": {"height_A": 1.37, "neighbours_A": {"Ir": [2.62, 2.62, 2.67, 2.69, 2.69, 2.69, 2.69, 2.69, 2.69, 2.72, 2.72]}, "next_atom_beyond_those_A": 3.75, "Voronoi_volume_A3": 14.3}, "nearest_atom_to_that_site_now_A": 2.53, "Cu_to_that_A": 2.62, "over_the_lowest_form_eV": {"r²SCAN": 0.4}}, {"form": "E", "Cu": {"height_A": 1.98, "neighbours_A": {"Ir": [2.68, 2.7, 2.7, 2.72, 2.72, 2.73, 2.74, 2.75, 2.77, 2.77, 2.81]}, "next_atom_beyond_those_A": 3.76, "Voronoi_volume_A3": 15.5, "from_the_nearest_Ir_site_A": 0.03, "Bader_charge_e": 0.37}, "emptiest_Ir_site_before_it_was_emptied": {"height_A": 0.54, "neighbours_A": {"Ir": [2.62, 2.62, 2.67, 2.67, 2.69, 2.69, 2.69, 2.72, 2.72, 2.77]}, "next_atom_beyond_those_A": 3.5, "Voronoi_volume_A3": 15.2}, "nearest_atom_to_that_site_now_A": 2.55, "Cu_to_that_A": 4.63, "over_the_lowest_form_eV": {"r²SCAN": 0.44}}, {"form": "F", "Cu": {"height_A": 1.42, "neighbours_A": {"Ir": [2.57, 2.59, 2.63, 2.64, 2.65, 2.69, 2.7, 2.72, 2.77, 2.78]}, "next_atom_beyond_those_A": 3.61, "Voronoi_volume_A3": 15.6, "from_the_nearest_Ir_site_A": 0.11, "Bader_charge_e": 0.34}, "emptiest_Ir_site_before_it_was_emptied": {"height_A": 2.01, "neighbours_A": {"Ir": [2.69, 2.69, 2.69, 2.72, 2.72, 2.72, 2.72, 2.74, 2.74, 2.77, 2.8]}, "next_atom_beyond_those_A": 3.81, "Voronoi_volume_A3": 15.3}, "nearest_atom_to_that_site_now_A": 2.59, "Cu_to_that_A": 2.59, "over_the_lowest_form_eV": {"r²SCAN": 0.46}}, {"form": "G", "Cu": {"height_A": 0.54, "neighbours_A": {"Ir": [2.57, 2.59, 2.64, 2.64, 2.68, 2.69, 2.72, 2.78, 2.78]}, "next_atom_beyond_those_A": 3.44, "Voronoi_volume_A3": 16.3, "from_the_nearest_Ir_site_A": 0.04, "Bader_charge_e": 0.34}, "emptiest_Ir_site_before_it_was_emptied": {"height_A": 0.54, "neighbours_A": {"Ir": [2.62, 2.62, 2.67, 2.67, 2.69, 2.69, 2.69, 2.72, 2.72, 2.77]}, "next_atom_beyond_those_A": 3.5, "Voronoi_volume_A3": 15.2}, "nearest_atom_to_that_site_now_A": 2.55, "Cu_to_that_A": 2.68, "over_the_lowest_form_eV": {"r²SCAN": 0.61}}], "lowest_form_over_the_lowest_state_of_Cu_here_eV": {"r²SCAN": 1.48, "PBEsol": 1.7, "RPBE": 1.41}, "main_hops": [{"hop": 1, "between_forms": ["D", "F"], "atoms_that_move_A": [["Cu", 2.52]], "Cu_at_the_top": {"height_A": 1.72, "neighbours_A": {"Ir": [2.38, 2.43, 2.48, 2.5, 2.85, 2.87, 2.96]}, "next_atom_beyond_those_A": 3.44, "Voronoi_volume_A3": 18.0, "Bader_charge_e": 0.36}, "top_over_its_two_ends_eV": {"r²SCAN": [0.8, 0.74]}, "top_over_the_lowest_form_eV": {"r²SCAN": 1.2}}, {"hop": 2, "between_forms": ["one that isn't listed", "one that isn't listed"], "atoms_that_move_A": [["Ir", 1.54]], "Ir_at_the_top": {"height_A": 1.59, "neighbours_A": {"Ir": [2.51, 2.56, 2.61, 2.76, 3.0, 3.08, 3.09], "Cu": [2.65]}, "next_atom_beyond_those_A": 3.18, "Voronoi_volume_A3": 18.4, "Bader_charge_e": 0.03}, "top_over_the_lowest_form_eV": {"r²SCAN": 1.68}}, {"hop": 3, "between_forms": ["G", "G"], "atoms_that_move_A": [["Cu", 2.65]], "Cu_at_the_top": {"height_A": 0.52, "neighbours_A": {"Ir": [2.32, 2.41, 2.44]}, "next_atom_beyond_those_A": 2.97, "Voronoi_volume_A3": 19.0, "Bader_charge_e": 0.37}, "top_over_its_two_ends_eV": {"r²SCAN": [1.1, 1.1]}, "top_over_the_lowest_form_eV": {"r²SCAN": 1.71}}, {"hop": 4, "between_forms": ["one that isn't listed", "one that isn't listed"], "atoms_that_move_A": [["Ir", 1.63]], "Ir_at_the_top": {"height_A": 0.43, "neighbours_A": {"Cu": [2.47], "Ir": [2.57, 2.59, 2.63, 2.65, 2.73]}, "next_atom_beyond_those_A": 3.17, "Voronoi_volume_A3": 18.0, "Bader_charge_e": -0.02}, "top_over_the_lowest_form_eV": {"r²SCAN": 1.72}}, {"hop": 5, "between_forms": ["E", "D"], "atoms_that_move_A": [["Ir", 2.55]], "Ir_at_the_top": {"height_A": 0.63, "neighbours_A": {"Ir": [2.48, 2.52, 2.6, 2.67, 2.71, 2.8, 3.06]}, "next_atom_beyond_those_A": 3.18, "Voronoi_volume_A3": 17.7, "Bader_charge_e": 0.05}, "top_over_its_two_ends_eV": {"r²SCAN": [1.3, 1.34]}, "top_over_the_lowest_form_eV": {"r²SCAN": 1.74}}], "lowest_route_along_[1-10]": {"hops_in_a_repeat": 9, "repeat_A": {"[1-10]": 2.72, "[11-1]": 0.0}, "highest_hop": 3, "migration_barrier_eV": {"r²SCAN": 1.71, "PBEsol": 1.68, "RPBE": 1.47}}, "lowest_route_along_[11-1]": {"hops_in_a_repeat": 32, "repeat_A": {"[1-10]": 0.0, "[11-1]": 6.66}, "highest_hop": 5, "migration_barrier_eV": {"r²SCAN": 1.74, "PBEsol": 1.69, "RPBE": 1.52}}}, {"defect": "Cu as an interstitial, or on a site beside an interstitial Ir atom", "searched": {"PET-MAD": {"starts": 145, "forms": 36, "paths": 1282}, "r²SCAN": {"forms": 5, "paths": 7, "further_tops_looked_at": 9}}, "forms": [{"form": "A", "Cu": {"height_A": 0.48, "neighbours_A": {"Ir": [2.27, 2.32, 2.32, 2.39, 2.39, 2.47, 2.48, 2.65]}, "next_atom_beyond_those_A": 3.08, "Voronoi_volume_A3": 11.7, "from_the_nearest_Ir_site_A": 2.02, "Bader_charge_e": 0.21}, "over_the_lowest_form_eV": {"r²SCAN": 0.0}}, {"form": "B", "Cu": {"height_A": 0.68, "neighbours_A": {"Ir": [2.37, 2.38, 2.49, 2.56, 2.58, 2.68, 2.75]}, "next_atom_beyond_those_A": 2.99, "Voronoi_volume_A3": 14.6, "from_the_nearest_Ir_site_A": 0.63, "Bader_charge_e": 0.34}, "Ir_atom_farthest_off_a_site": {"height_A": 0.22, "neighbours_A": {"Ir": [2.34, 2.41, 2.44, 2.54, 2.57, 2.59, 2.73], "Cu": [2.37]}, "next_atom_beyond_those_A": 3.13, "Voronoi_volume_A3": 13.1, "from_the_nearest_Ir_site_A": 1.78}, "Cu_to_that_A": 2.37, "host_atoms_well_off_their_sites": 1, "over_the_lowest_form_eV": {"r²SCAN": 1.14}}, {"form": "C", "Cu": {"height_A": 0.33, "neighbours_A": {"Ir": [2.51, 2.52, 2.61, 2.61, 2.62, 2.69, 2.75, 2.86, 2.89, 2.9, 3.11]}, "next_atom_beyond_those_A": 3.35, "Voronoi_volume_A3": 15.1, "from_the_nearest_Ir_site_A": 0.4, "Bader_charge_e": 0.37}, "Ir_atom_farthest_off_a_site": {"height_A": 0.65, "neighbours_A": {"Ir": [2.34, 2.39, 2.39, 2.51, 2.54, 2.59, 2.72, 2.78], "Cu": [2.52]}, "next_atom_beyond_those_A": 3.39, "Voronoi_volume_A3": 12.7, "from_the_nearest_Ir_site_A": 1.93}, "Cu_to_that_A": 2.52, "host_atoms_well_off_their_sites": 1, "over_the_lowest_form_eV": {"r²SCAN": 1.49}}, {"form": "D", "Cu": {"height_A": 0.56, "neighbours_A": {"Ir": [2.61, 2.64, 2.65, 2.69, 2.7, 2.71, 2.72, 2.73, 2.75, 2.92, 3.13]}, "next_atom_beyond_those_A": 3.55, "Voronoi_volume_A3": 15.6, "from_the_nearest_Ir_site_A": 0.03, "Bader_charge_e": 0.38}, "Ir_atom_farthest_off_a_site": {"height_A": 0.66, "neighbours_A": {"Ir": [2.35, 2.37, 2.4, 2.54, 2.54, 2.55, 2.56, 2.67, 2.82]}, "next_atom_beyond_those_A": 3.46, "Voronoi_volume_A3": 12.8, "from_the_nearest_Ir_site_A": 1.94}, "Cu_to_that_A": 4.57, "host_atoms_well_off_their_sites": 1, "over_the_lowest_form_eV": {"r²SCAN": 1.94}}], "lowest_form_over_the_lowest_state_of_Cu_here_eV": {"r²SCAN": 2.41, "PBEsol": 2.4, "RPBE": 2.32}, "main_hops": [{"hop": 1, "between_forms": ["A", "A"], "atoms_that_move_A": [["Cu", 2.71]], "Cu_at_the_top": {"height_A": 0.19, "neighbours_A": {"Ir": [2.23, 2.27, 2.33, 2.37, 2.37]}, "next_atom_beyond_those_A": 3.08, "Voronoi_volume_A3": 13.7, "Bader_charge_e": 0.29}, "top_over_its_two_ends_eV": {"r²SCAN": [1.25, 1.25]}, "top_over_the_lowest_form_eV": {"r²SCAN": 1.25}}, {"hop": 2, "between_forms": ["A", "C"], "atoms_that_move_A": [["Ir", 2.0], ["Cu", 1.84]], "Cu_at_the_top": {"height_A": 0.14, "neighbours_A": {"Ir": [2.39, 2.39, 2.44, 2.52, 2.58, 2.65, 2.73, 2.95]}, "next_atom_beyond_those_A": 3.09, "Voronoi_volume_A3": 14.4, "Bader_charge_e": 0.34}, "top_over_its_two_ends_eV": {"r²SCAN": [1.72, 0.23]}, "top_over_the_lowest_form_eV": {"r²SCAN": 1.72}}, {"hop": 3, "between_forms": ["D", "B"], "atoms_that_move_A": [["Ir", 2.43], ["Ir", 2.2], ["Ir", 2.0]], "Ir_at_the_top": {"height_A": 2.33, "neighbours_A": {"Ir": [2.38, 2.46, 2.5, 2.53, 2.57, 2.63, 2.8, 2.84, 3.0]}, "next_atom_beyond_those_A": 3.26, "Voronoi_volume_A3": 14.4, "Bader_charge_e": 0.02}, "top_over_its_two_ends_eV": {"r²SCAN": [0.58, 1.39]}, "top_over_the_lowest_form_eV": {"r²SCAN": 2.52}}], "lowest_route_along_[1-10]": {"hops_in_a_repeat": 1, "repeat_A": {"[1-10]": 2.72, "[11-1]": 0.0}, "highest_hop": 1, "migration_barrier_eV": {"r²SCAN": 1.25, "PBEsol": 1.3, "RPBE": 1.12}}, "lowest_route_along_[11-1]": {"hops_in_a_repeat": 10, "repeat_A": {"[1-10]": 5.44, "[11-1]": 6.66}, "highest_hop": 3, "migration_barrier_eV": {"r²SCAN": 2.52, "PBEsol": 2.62, "RPBE": 2.13}}}], "result": {"in the perfect crystal": {"carried_in_r²SCAN_by": "Cu in place of Ir, with one Ir vacancy", "activation_energy_eV": {"r²SCAN": 4.02, "PBEsol": 4.36, "RPBE": 3.81}}, "along [1-10]": {"carried_in_r²SCAN_by": "Cu in place of Ir, with one Ir vacancy", "activation_energy_eV": {"r²SCAN": 3.19, "PBEsol": 3.38, "RPBE": 2.88}}, "along [11-1]": {"carried_in_r²SCAN_by": "Cu in place of Ir, with one Ir vacancy", "activation_energy_eV": {"r²SCAN": 3.22, "PBEsol": 3.39, "RPBE": 2.93}}, "segregation_energy_eV_negative_if_bound": {"r²SCAN": -0.22, "PBEsol": -0.2, "RPBE": -0.19}, "easiest_top_over_the_lowest_state_in_the_perfect_crystal_eV": {"r²SCAN": 2.97, "PBEsol": 3.18, "RPBE": 2.69}, "easiest_direction_less_the_perfect_crystal_eV": {"r²SCAN": -0.83, "PBEsol": -0.98, "RPBE": -0.93}, "agreement": "The methods agree on the sign. In r²SCAN, PBEsol and RPBE the activation energy is lower along the boundary. They span 0.15 eV, or 15% of the largest.", "with_the_segregation_energy_counted": {"about": "That difference plus the segregation energy is the change in the activation energy of the flux of Cu, while it's dilute and in equilibrium with the perfect crystal. A strongly bound one soon fills its sites, and then gains less.", "easiest_direction_less_the_perfect_crystal_eV": {"r²SCAN": -1.05, "PBEsol": -1.18, "RPBE": -1.12}, "agreement": "The methods agree on the sign. In r²SCAN, PBEsol and RPBE that flux has a lower activation energy along the boundary. They span 0.13 eV, or 11% of the largest."}, "log10_rates": {"about": "The common logarithm of (kT/h) exp(−E/kT), per second, with that activation energy as E. The prefactor is assumed, and entropies and correlation are left out, so it may be off by a few powers of ten.", "at_100_C": {"easiest direction": {"r²SCAN": -30.2, "PBEsol": -32.8, "RPBE": -26.0, "spread": 6.8}, "perfect crystal": {"r²SCAN": -41.4, "PBEsol": -46.0, "RPBE": -38.6, "spread": 7.4}}, "at_400_C": {"easiest direction": {"r²SCAN": -10.7, "PBEsol": -12.2, "RPBE": -8.4, "spread": 3.8}, "perfect crystal": {"r²SCAN": -17.0, "PBEsol": -19.5, "RPBE": -15.4, "spread": 4.1}}}}, "structures": {"of": "Cu in place of Ir, with one Ir vacancy, at the boundary, relaxed in r²SCAN", "cell_A": [[5.4376, 6.6597, 0.0], [-5.4376, 6.6597, 0.0], [0.0, 0.0, 25.5687]], "boundary_at_z_A": 12.78, "symbols": "Ir Ir Ir Ir Ir Ir Ir Ir Ir Ir Ir Ir Ir Ir Ir Ir Ir Ir Ir Ir Ir Ir Ir Ir Ir Ir Ir Ir Ir Ir Ir Ir Ir Ir Ir Ir Ir Ir Ir Ir Ir Ir Ir Ir Ir Ir Ir Ir Ir Ir Ir Ir Ir Ir Ir Ir Ir Ir Ir Ir Ir Ir Ir Ir Ir Ir Ir Ir Ir Ir Ir Ir Ir Ir Ir Ir Ir Ir Ir Ir Ir Ir Ir Ir Ir Ir Ir Ir Ir Ir Ir Ir Ir Ir Ir Ir Ir Ir Ir Ir Ir Ir Ir Ir Ir Ir Ir Ir Ir Ir Ir Ir Ir Ir Ir Ir Ir Ir Ir Ir Ir Ir Ir Ir Ir Ir Cu", "lowest_form_A": [[-0.68, 8.27, 0.54], [-2.04, 12.76, 1.37], [-2.04, 9.43, 24.2], [-0.68, 11.6, 25.03], [2.04, 1.61, 0.54], [0.68, 6.1, 1.37], [0.68, 2.77, 24.2], [2.04, 4.94, 25.03], [2.04, 8.27, 0.54], [0.68, 12.76, 1.37], [0.68, 9.43, 24.2], [2.04, 11.6, 25.03], [4.76, 8.27, 0.54], [3.4, 12.76, 1.37], [3.4, 9.43, 24.2], [4.76, 11.6, 25.03], [-0.68, 10.52, 2.04], [-2.04, 8.32, 2.85], [-0.68, 12.75, 3.7], [-2.04, 10.53, 4.41], [-0.68, 8.32, 5.24], [-2.04, 12.77, 6.05], [-0.68, 10.54, 6.76], [-2.05, 8.34, 7.58], [-0.68, 12.76, 8.4], [-2.06, 10.55, 9.11], [-0.68, 8.32, 9.93], [-2.04, 12.8, 10.74], [-2.04, 8.43, 12.21], [-2.05, 11.7, 13.27], [-0.68, 7.23, 14.11], [-2.05, 9.45, 14.77], [-0.69, 11.64, 15.58], [-2.04, 7.22, 16.45], [-0.68, 9.44, 17.16], [-2.04, 11.65, 17.98], [-0.68, 7.2, 18.8], [-2.04, 9.44, 19.52], [-0.68, 11.65, 20.33], [-2.04, 7.2, 21.16], [-0.68, 9.42, 21.86], [-2.04, 11.65, 22.72], [-0.68, 7.19, 23.55], [2.04, 3.86, 2.02], [0.68, 1.67, 2.85], [2.04, 6.09, 3.71], [0.68, 3.87, 4.42], [2.03, 1.67, 5.22], [0.68, 6.09, 6.06], [2.03, 3.87, 6.8], [0.68, 1.7, 7.59], [2.02, 6.08, 8.41], [2.03, 1.68, 9.93], [0.67, 6.13, 10.75], [1.98, 3.91, 11.32], [0.68, 1.76, 12.22], [0.68, 5.06, 13.28], [2.05, 0.55, 14.11], [0.68, 2.79, 14.77], [2.04, 4.98, 15.59], [0.68, 0.56, 16.44], [2.04, 2.77, 17.16], [0.68, 4.99, 17.97], [2.04, 0.54, 18.8], [0.68, 2.78, 19.52], [2.04, 4.99, 20.34], [0.68, 0.54, 21.16], [2.04, 2.76, 21.86], [0.68, 4.99, 22.72], [2.04, 0.53, 23.55], [2.04, 10.52, 2.04], [0.68, 8.32, 2.85], [2.04, 12.76, 3.7], [0.68, 10.54, 4.41], [2.04, 8.32, 5.23], [0.68, 12.77, 6.05], [2.04, 10.54, 6.76], [0.67, 8.32, 7.58], [2.03, 12.77, 8.4], [0.68, 10.54, 9.11], [2.03, 8.32, 9.95], [0.68, 12.8, 10.76], [2.06, 10.53, 11.4], [0.68, 8.41, 12.22], [0.67, 11.71, 13.28], [2.03, 7.21, 14.12], [0.68, 9.45, 14.76], [2.04, 11.65, 15.59], [0.68, 7.22, 16.45], [2.04, 9.43, 17.16], [0.68, 11.65, 17.98], [2.04, 7.2, 18.79], [0.68, 9.44, 19.52], [2.04, 11.65, 20.33], [0.68, 7.2, 21.16], [2.04, 9.42, 21.86], [0.68, 11.65, 22.72], [2.04, 7.19, 23.55], [4.76, 10.52, 2.01], [3.4, 8.32, 2.85], [4.76, 12.75, 3.71], [3.4, 10.53, 4.42], [4.76, 8.33, 5.23], [3.4, 12.77, 6.05], [4.77, 10.54, 6.81], [3.41, 8.33, 7.58], [4.77, 12.74, 8.41], [3.4, 10.56, 9.08], [4.77, 8.35, 9.93], [3.4, 12.81, 10.76], [4.78, 10.58, 11.34], [3.4, 8.39, 12.23], [3.4, 11.71, 13.29], [4.75, 7.2, 14.12], [3.4, 9.46, 14.78], [4.76, 11.65, 15.6], [3.4, 7.22, 16.45], [4.76, 9.43, 17.16], [3.4, 11.65, 17.97], [4.76, 7.2, 18.79], [3.4, 9.44, 19.52], [4.76, 11.65, 20.34], [3.4, 7.2, 21.15], [4.76, 9.42, 21.86], [3.4, 11.65, 22.72], [4.76, 7.19, 23.55], [-0.68, 10.57, 11.39]], "top_of_the_easiest_route_A": [[-0.68, 8.27, 0.54], [-2.04, 12.76, 1.37], [-2.04, 9.43, 24.2], [-0.68, 11.6, 25.03], [2.04, 1.61, 0.54], [0.68, 6.1, 1.37], [0.68, 2.77, 24.2], [2.04, 4.94, 25.03], [2.04, 8.27, 0.54], [0.68, 12.76, 1.37], [0.68, 9.43, 24.2], [2.04, 11.6, 25.03], [4.76, 8.27, 0.54], [3.4, 12.76, 1.37], [3.4, 9.43, 24.2], [4.76, 11.6, 25.03], [-0.68, 10.52, 2.01], [-2.04, 8.32, 2.85], [-0.68, 12.76, 3.7], [-2.04, 10.54, 4.39], [-0.68, 8.33, 5.22], [-2.04, 12.78, 6.05], [-0.68, 10.54, 6.75], [-2.04, 8.33, 7.56], [-0.67, 12.78, 8.4], [-2.03, 10.55, 9.1], [-0.69, 8.34, 9.98], [-2.02, 12.82, 10.78], [-0.69, 10.54, 11.42], [-2.04, 11.7, 13.32], [-0.71, 7.25, 14.11], [-2.06, 9.43, 14.81], [-0.69, 11.64, 15.62], [-2.03, 7.21, 16.48], [-0.68, 9.43, 17.17], [-2.04, 11.65, 17.99], [-0.68, 7.2, 18.81], [-2.04, 9.44, 19.53], [-0.68, 11.65, 20.35], [-2.04, 7.2, 21.16], [-0.68, 9.42, 21.87], [-2.04, 11.65, 22.72], [-0.68, 7.19, 23.55], [2.04, 3.86, 2.01], [0.68, 1.66, 2.85], [2.04, 6.1, 3.7], [0.68, 3.88, 4.39], [2.04, 1.67, 5.21], [0.68, 6.12, 6.05], [2.04, 3.88, 6.76], [0.67, 1.67, 7.56], [2.04, 6.13, 8.4], [0.67, 3.89, 9.1], [2.04, 1.68, 9.86], [0.65, 6.15, 10.78], [2.04, 3.94, 11.37], [0.68, 5.04, 13.32], [2.04, 0.5, 14.27], [0.69, 2.77, 14.81], [2.03, 4.98, 15.62], [0.66, 0.55, 16.48], [2.04, 2.77, 17.18], [0.68, 4.99, 17.99], [2.04, 0.54, 18.82], [0.68, 2.78, 19.53], [2.04, 5.0, 20.35], [0.68, 0.54, 21.16], [2.04, 2.76, 21.86], [0.68, 4.99, 22.72], [2.04, 0.53, 23.55], [2.04, 10.52, 2.01], [0.68, 8.32, 2.84], [2.04, 12.76, 3.7], [0.68, 10.54, 4.4], [2.04, 8.33, 5.25], [0.68, 12.78, 6.04], [2.04, 10.55, 6.75], [0.67, 8.34, 7.59], [2.04, 12.78, 8.39], [0.68, 10.56, 9.1], [2.04, 8.35, 9.95], [0.69, 12.82, 10.76], [2.04, 10.56, 11.42], [0.68, 8.4, 12.24], [0.67, 11.73, 13.32], [2.03, 7.21, 14.14], [0.66, 9.45, 14.77], [2.04, 11.6, 15.64], [0.67, 7.21, 16.45], [2.04, 9.42, 17.17], [0.68, 11.64, 18.0], [2.04, 7.2, 18.79], [0.68, 9.43, 19.53], [2.04, 11.65, 20.35], [0.68, 7.2, 21.17], [2.04, 9.42, 21.87], [0.68, 11.65, 22.72], [2.04, 7.19, 23.56], [4.76, 10.52, 2.01], [3.4, 8.32, 2.84], [4.76, 12.76, 3.7], [3.4, 10.54, 4.4], [4.76, 8.33, 5.22], [3.4, 12.78, 6.04], [4.76, 10.54, 6.75], [3.4, 8.34, 7.59], [4.74, 12.78, 8.4], [3.4, 10.56, 9.1], [4.76, 8.34, 9.98], [3.38, 12.81, 10.76], [4.76, 10.54, 11.42], [3.4, 8.4, 12.24], [3.4, 11.73, 13.32], [4.77, 7.25, 14.11], [3.41, 9.45, 14.77], [4.76, 11.64, 15.62], [3.4, 7.21, 16.45], [4.75, 9.44, 17.17], [3.4, 11.64, 18.0], [4.76, 7.2, 18.81], [3.4, 9.43, 19.53], [4.76, 11.65, 20.35], [3.39, 7.2, 21.17], [4.76, 9.42, 21.87], [3.4, 11.65, 22.72], [4.76, 7.19, 23.55], [-3.4, 8.33, 12.27]]}, "notes_on_the_results": {"doubts": ["For Cu as an interstitial, or on a site beside an interstitial Ir atom, at the boundary: its highest hop along [11-1] moves 3 atoms at once, by 6.6 Å in all, in a cell only 8.6 Å wide, so its barrier may depend on that width."]}, "run_times": ["search for forms and paths on the learned potential PET-MAD, 18 runs (107 to 129 atoms): 2 to 1,300 s each on 8 vCPUs (AMD EPYC, Intel Xeon).", "search for forms and paths on the learned potential PET-MAD, 2 runs (127 to 129 atoms): 1,862 to 3,896 s each on 16 vCPUs (AMD EPYC, Intel Xeon).", "force constants on the learned potential PET-MAD, from which DFT's optimiser starts, 21 runs (127 to 129 atoms): 34 to 149 s each on 8 vCPUs (AMD EPYC, Intel Xeon).", "r²SCAN relaxations of forms, paths and saddles in the DFT code, 24 runs (127 to 129 atoms): 14 to 138 s each on one H100.", "r²SCAN single point, with a search for lower electronic states, in the DFT code, 20 runs (127 to 129 atoms): 54 to 76 s each on one H100.", "PBEsol stresses of the perfect crystal, for its lattice, in the DFT code (1 atoms): 5 s on 16 vCPUs (AMD EPYC).", "PBEsol single point, with a search for lower electronic states, in the DFT code, 11 runs (127 to 129 atoms): 22 to 37 s each on one H100.", "RPBE stresses of the perfect crystal, for its lattice, in the DFT code (1 atoms): 5 s on 16 vCPUs (AMD EPYC).", "RPBE single point, with a search for lower electronic states, in the DFT code, 11 runs (127 to 129 atoms): 21 to 31 s each on one H100.", "r²SCAN single point, with a search for lower electronic states, in the DFT code, 2 runs (108 to 128 atoms): 49 to 52 s each on one H200.", "r²SCAN relaxations of forms, paths and saddles in the DFT code, 5 runs (107 to 108 atoms): 470 to 850 s each on 8 vCPUs (AMD EPYC 9755).", "r²SCAN single point, with a search for lower electronic states, in the DFT code, 5 runs (107 to 108 atoms): 399 to 514 s each on 16 vCPUs (AMD EPYC).", "PBEsol single point, with a search for lower electronic states, in the DFT code, 4 runs (107 to 108 atoms): 206 to 289 s each on 8 vCPUs (AMD EPYC, AMD EPYC 9755).", "RPBE single point, with a search for lower electronic states, in the DFT code, 4 runs (107 to 108 atoms): 249 to 327 s each on 8 vCPUs (AMD EPYC)."]}